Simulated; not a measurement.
{"formula": "LaNi4Sb2", "space_group": "P4_2/mnm", "property": "Bader charges", "method": {"name": "r²SCAN, with Bader's analysis of the density", "program": "our DFT code", "known_error": "In our tests on over 100 crystals, our DFT code's and VASP's mean charges of an element differed by 0.01 e in the median, and by about 0.3 e at most, in perchlorates, where our DFT code's match a calculation with all the electrons."}, "notes": ["A Bader charge is not an oxidation state: in a salt it's usually smaller, and in an alloy it also counts how the atoms share the space.", "Our own script averages the atoms' charges, and gives any maximum of the density on a bond between two like atoms of a non-metal or metalloid to those atoms.", "Electrons between the atoms, as in an electride, count as an atom's unless the density has a maximum there.", "The values leave out spin–orbit coupling."], "values": {"mean_charges_e": {"La": 1.42, "Ni": -0.14, "Sb": -0.42}, "mean_basin_volumes_Å3": {"La": 20.8, "Ni": 13.5, "Sb": 22.5}}, "structure": {"cell": {"a": 7.786, "c": 3.959}, "sites": [["La", "2a", 0, 0, 0], ["Ni", "8i", 0.1375, 0.5834, 0], ["Sb", "4f", 0.2786, 0.2786, 0]], "relaxed_in": "r²SCAN", "starting_structure": "a guess, made by putting other elements into a structure that a learned potential had relaxed, and scaling its cell"}, "ground_state": {"method": "r²SCAN", "program": "our DFT code", "energy_above_hull_meV_per_atom": 155, "magnetic_order": "none"}, "run_times": {"this_property": ["Our DFT code, r²SCAN single point with Bader charges (14 atoms, 400 k-points): 79 s on 4 vCPUs (Intel Xeon)."]}}